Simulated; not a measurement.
{"series": "The cleavage of hcp crystals on (0 0 0 1), with Pd on their sites, 1 in 4 cells", "what_changes": "the crystal", "about": "These values are gathered from the members' own records, and the series may have further members that aren't given here. A pair of members is compared in the methods that have both. The methods disagree on it if two put it in opposite orders, each by more than any stated margin, and it's otherwise too close to tell if one is within that margin. Signs are counted likewise. A percentage is null where the mean size is within the margin. Agreement between methods doesn't show that they're right.", "quantities": [{"quantity": "the change in the relaxed work of separation, in eV for each guest", "methods_and_checks": [{"for": ["Co"], "about": "The work of separation is the energy to part the crystal at a cut, per unit area, and so is the sum of the two new faces' energies. The rigid one moves the two sides apart with no atom relaxed, and the traction is its slope with the opening. The relaxed work's change for each guest is the guest's energy on the new face less that in the crystal, which is the segregation energy in Rice and Wang's theory of embrittlement. A negative one weakens the crystal. The number of guests is fixed, as in a fast fracture, and every cell is neutral. PBEsol relaxed a member in VASP 6.6.1 (a patched build), and any other functional is a single point on its structures, strained to its own lattice but for HSE06 and r²SCAN+rVV10. On the cases calculated so far, the main method missed its check against published measurements, most of them taken from abstracts or at second hand: against solutes' measured enthalpies of segregation to elements' surfaces, the sign was right in 63 of 69. The size was off by 85% (0.33 eV) at the median of 30, and typically 1.7 times the measured one, and the order was right in 87% of the pairs whose measurements differ by over 30%."}, {"for": ["Ru"], "about": "The work of separation is the energy to part the crystal at a cut, per unit area, and so is the sum of the two new faces' energies. The rigid one moves the two sides apart with no atom relaxed, and the traction is its slope with the opening. The relaxed work's change for each guest is the guest's energy on the new face less that in the crystal, which is the segregation energy in Rice and Wang's theory of embrittlement. A negative one weakens the crystal. The number of guests is fixed, as in a fast fracture, and every cell is neutral. r²SCAN relaxed a member in VASP 6.6.1 (a patched build), and any other functional is a single point on its structures, strained to its own lattice but for HSE06 and r²SCAN+rVV10. On the cases calculated so far, the main method missed its check against published measurements, most of them taken from abstracts or at second hand: against solutes' measured enthalpies of segregation to elements' surfaces, the sign was right in 63 of 69. The size was off by 85% (0.33 eV) at the median of 30, and typically 1.7 times the measured one, and the order was right in 87% of the pairs whose measurements differ by over 30%."}], "members": [{"member": "Co", "PBEsol": -0.67, "r2SCAN": -0.64, "RPBE": -0.63, "r2SCAN+rVV10": -0.62}, {"member": "Ru", "r2SCAN": -0.95, "PBEsol": -0.93, "RPBE": -0.93, "r2SCAN+rVV10": -0.93}], "agreement": {"margin": 0.03, "all methods": {"on_each_member's_sign": {"agree": 2, "disagree": 0}, "on_each_pair's_order": {"agree": 1, "disagree": 0}}, "r2SCAN against PBEsol": {"on_each_member's_sign": {"agree": 2, "disagree": 0}, "on_each_pair's_order": {"agree": 1, "disagree": 0}, "mean_difference": 0.005, "mean_absolute_difference_as_percent_of_the_mean_size": 3.1, "mean_absolute_difference_in_changes_between_members_as_percent_of_their_mean_size": 19.2}, "RPBE against PBEsol": {"on_each_member's_sign": {"agree": 2, "disagree": 0}, "on_each_pair's_order": {"agree": 1, "disagree": 0}, "mean_difference": 0.02, "mean_absolute_difference_as_percent_of_the_mean_size": 2.5, "mean_absolute_difference_in_changes_between_members_as_percent_of_their_mean_size": 15.4}, "r2SCAN+rVV10 against PBEsol": {"on_each_member's_sign": {"agree": 2, "disagree": 0}, "on_each_pair's_order": {"agree": 1, "disagree": 0}, "mean_difference": 0.025, "mean_absolute_difference_as_percent_of_the_mean_size": 3.1, "mean_absolute_difference_in_changes_between_members_as_percent_of_their_mean_size": 19.2}}}, {"quantity": "the change in the peak of the rigid traction, in per cent", "methods_and_checks": [{"for": ["Co"], "about": "The work of separation is the energy to part the crystal at a cut, per unit area, and so is the sum of the two new faces' energies. The rigid one moves the two sides apart with no atom relaxed, and the traction is its slope with the opening. The relaxed work's change for each guest is the guest's energy on the new face less that in the crystal, which is the segregation energy in Rice and Wang's theory of embrittlement. A negative one weakens the crystal. The number of guests is fixed, as in a fast fracture, and every cell is neutral. PBEsol relaxed a member in VASP 6.6.1 (a patched build), and any other functional is a single point on its structures, strained to its own lattice but for HSE06 and r²SCAN+rVV10. On the cases calculated so far, the main method missed its check against published measurements, most of them taken from abstracts or at second hand: against solutes' measured enthalpies of segregation to elements' surfaces, the sign was right in 63 of 69. The size was off by 85% (0.33 eV) at the median of 30, and typically 1.7 times the measured one, and the order was right in 87% of the pairs whose measurements differ by over 30%."}, {"for": ["Ru"], "about": "The work of separation is the energy to part the crystal at a cut, per unit area, and so is the sum of the two new faces' energies. The rigid one moves the two sides apart with no atom relaxed, and the traction is its slope with the opening. The relaxed work's change for each guest is the guest's energy on the new face less that in the crystal, which is the segregation energy in Rice and Wang's theory of embrittlement. A negative one weakens the crystal. The number of guests is fixed, as in a fast fracture, and every cell is neutral. r²SCAN relaxed a member in VASP 6.6.1 (a patched build), and any other functional is a single point on its structures, strained to its own lattice but for HSE06 and r²SCAN+rVV10. On the cases calculated so far, the main method missed its check against published measurements, most of them taken from abstracts or at second hand: against solutes' measured enthalpies of segregation to elements' surfaces, the sign was right in 63 of 69. The size was off by 85% (0.33 eV) at the median of 30, and typically 1.7 times the measured one, and the order was right in 87% of the pairs whose measurements differ by over 30%."}], "members": [{"member": "Co", "PBEsol": -6.0, "r2SCAN": -9.2, "RPBE": -7.1, "r2SCAN+rVV10": -8.4}, {"member": "Ru", "r2SCAN": -8.6, "PBEsol": -7.4, "RPBE": -9.1, "r2SCAN+rVV10": -8.0}], "agreement": {"margin": 1.0, "all methods": {"on_each_member's_sign": {"agree": 2, "disagree": 0}, "on_each_pair's_order": {"agree": 0, "disagree": 0, "too_close_to_tell": 1}}, "r2SCAN against PBEsol": {"on_each_member's_sign": {"agree": 2, "disagree": 0}, "on_each_pair's_order": {"agree": 0, "disagree": 0, "too_close_to_tell": 1}, "mean_difference": -2.2, "mean_absolute_difference_as_percent_of_the_mean_size": 32.8, "mean_absolute_difference_in_changes_between_members_as_percent_of_their_mean_size": 142.9}, "RPBE against PBEsol": {"on_each_member's_sign": {"agree": 2, "disagree": 0}, "on_each_pair's_order": {"agree": 1, "disagree": 0}, "mean_difference": -1.4, "mean_absolute_difference_as_percent_of_the_mean_size": 20.9, "mean_absolute_difference_in_changes_between_members_as_percent_of_their_mean_size": 42.9}, "r2SCAN+rVV10 against PBEsol": {"on_each_member's_sign": {"agree": 2, "disagree": 0}, "on_each_pair's_order": {"agree": 0, "disagree": 0, "too_close_to_tell": 1}, "mean_difference": -1.5, "mean_absolute_difference_as_percent_of_the_mean_size": 22.4, "mean_absolute_difference_in_changes_between_members_as_percent_of_their_mean_size": 128.6}}}]}